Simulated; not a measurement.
{"series": "A film of a tetragonal (P4₂/nmc) fluorite-type crystal (100), 8 cation planes thick, at the polar bulk's lattice, between Ni(001) electrodes", "what_changes": "the film", "about": "These values are gathered from the members' own records, and the series may have further members that aren't given here. A pair of members is compared in the methods that have both. The methods disagree on it if two put it in opposite orders, each by more than any stated margin, and it's otherwise too close to tell if one is within that margin. Signs are counted likewise. A percentage is null where the mean size is within the margin. Agreement between methods doesn't show that they're right.", "quantities": [{"quantity": "the mean of the two faces' electron barriers, with HSE06's band edges, in eV", "methods_and_checks": ["Each is a shorted, periodic stack at 0 K, relaxed in r²SCAN+rVV10 in VASP from one domain, with interfaces that the learned potential PET-MAD proposed. The other methods are single points on that structure. The electrodes are strained onto the film, by amounts and in cells that can differ between members. An alloy is one ordered arrangement. A stack with an electrode of pure Fe, Co or Ni has collinear spin, and any other has no spin, even if it's magnetic. A barrier is the distance from the Fermi level to the film's band edge, extrapolated to its outermost cations along the straight line of the electrostatic potential at its middle's atoms, whose slope is the field. In a polar (001) fluorite that line is fitted with a tail from each face, which falls to 31% a plane, so its field is the one that the middle would have without the faces' distortions. The values with HSE06's edges are r²SCAN+rVV10's, moved by HSE06's shift of the edge in the film's bulk, so for one bulk their changes are r²SCAN+rVV10's own. These ideal interfaces miss our marks against measured ones, which are rough, oxidised and full of defects. Our 52 barriers with HSE06's edges are a mean of 0.6 eV (28%) off, counting three that we couldn't calculate as wholly wrong, and their changes between electrodes 0.47 eV (94%), with 71% of signs right. In GaN the Fermi level always came out too near the valence band, by up to 1.2 eV. In our own tests, HSE06 in the whole stack differed from its edges alone by a mean of 0.15 eV, and by up to 0.7 (25%). An electrode twice as thick moved two stacks' barriers by up to 0.07 eV (3%), and Quantum ESPRESSO matched VASP's PBEsol barriers to a mean of 0.01 eV (under 1%). Faces of nearly the same energy can have very different barriers, and the search can miss a lower one. Between HfO₂, Hf₀.₅Zr₀.₅O₂ and ZrO₂ on one electrode, beyond the usual shift between those films, 30% of the barriers differed by over 0.25 eV (14% of their mean), and the worst by 2.5 eV, which can reverse the change on switching. So such a difference may come from the face that was found, and not from the film or electrode."], "members": [{"member": "HfO₂", "note": "Its cell has 52 Å², with an electrode strained by up to 4%.", "HSE06's edges on r²SCAN+rVV10's line-up": 1.85}, {"member": "Hf₀.₅Zr₀.₅O₂", "note": "Its cell has 53 Å², with an electrode strained by up to 3%.", "HSE06's edges on r²SCAN+rVV10's line-up": 1.65}, {"member": "ZrO₂", "note": "Its cell has 53 Å², with an electrode strained by up to 3%.", "HSE06's edges on r²SCAN+rVV10's line-up": 1.42}]}, {"quantity": "the mean of the two faces' electron barriers, in eV", "methods_and_checks": ["Each is a shorted, periodic stack at 0 K, relaxed in r²SCAN+rVV10 in VASP from one domain, with interfaces that the learned potential PET-MAD proposed. The other methods are single points on that structure. The electrodes are strained onto the film, by amounts and in cells that can differ between members. An alloy is one ordered arrangement. A stack with an electrode of pure Fe, Co or Ni has collinear spin, and any other has no spin, even if it's magnetic. A barrier is the distance from the Fermi level to the film's band edge, extrapolated to its outermost cations along the straight line of the electrostatic potential at its middle's atoms, whose slope is the field. In a polar (001) fluorite that line is fitted with a tail from each face, which falls to 31% a plane, so its field is the one that the middle would have without the faces' distortions. These ideal interfaces miss our marks against measured ones, which are rough, oxidised and full of defects. Our 52 barriers with HSE06's edges are a mean of 0.6 eV (28%) off, counting three that we couldn't calculate as wholly wrong, and their changes between electrodes 0.47 eV (94%), with 71% of signs right. In GaN the Fermi level always came out too near the valence band, by up to 1.2 eV. In our own tests, HSE06 in the whole stack differed from its edges alone by a mean of 0.15 eV, and by up to 0.7 (25%). An electrode twice as thick moved two stacks' barriers by up to 0.07 eV (3%), and Quantum ESPRESSO matched VASP's PBEsol barriers to a mean of 0.01 eV (under 1%). Faces of nearly the same energy can have very different barriers, and the search can miss a lower one. Between HfO₂, Hf₀.₅Zr₀.₅O₂ and ZrO₂ on one electrode, beyond the usual shift between those films, 30% of the barriers differed by over 0.25 eV (14% of their mean), and the worst by 2.5 eV, which can reverse the change on switching. So such a difference may come from the face that was found, and not from the film or electrode."], "members": [{"member": "HfO₂", "note": "Its cell has 52 Å², with an electrode strained by up to 4%.", "r²SCAN+rVV10": 1.47, "PBEsol": 1.28, "LDA": 1.22, "RPBE": 1.42}, {"member": "Hf₀.₅Zr₀.₅O₂", "note": "Its cell has 53 Å², with an electrode strained by up to 3%.", "r²SCAN+rVV10": 1.21, "PBEsol": 1.05, "LDA": 1.02, "RPBE": 1.07}, {"member": "ZrO₂", "note": "Its cell has 53 Å², with an electrode strained by up to 3%.", "r²SCAN+rVV10": 1.0, "PBEsol": 0.88, "LDA": 0.85, "RPBE": 0.9}], "agreement": {"margin": 0.05, "all methods": {"on_each_member's_sign": {"agree": 3, "disagree": 0}, "on_each_pair's_order": {"agree": 3, "disagree": 0}}, "PBEsol against r²SCAN+rVV10": {"on_each_member's_sign": {"agree": 3, "disagree": 0}, "on_each_pair's_order": {"agree": 3, "disagree": 0}, "mean_difference": -0.157, "mean_absolute_difference_as_percent_of_the_mean_size": 12.8, "mean_absolute_difference_in_changes_between_members_as_percent_of_their_mean_size": 14.9}, "LDA against r²SCAN+rVV10": {"on_each_member's_sign": {"agree": 3, "disagree": 0}, "on_each_pair's_order": {"agree": 3, "disagree": 0}, "mean_difference": -0.197, "mean_absolute_difference_as_percent_of_the_mean_size": 16.0, "mean_absolute_difference_in_changes_between_members_as_percent_of_their_mean_size": 21.3}, "RPBE against r²SCAN+rVV10": {"on_each_member's_sign": {"agree": 3, "disagree": 0}, "on_each_pair's_order": {"agree": 3, "disagree": 0}, "mean_difference": -0.0967, "mean_absolute_difference_as_percent_of_the_mean_size": 7.9, "mean_absolute_difference_in_changes_between_members_as_percent_of_their_mean_size": 19.1}}}, {"quantity": "the energy over the polar capacitor's, in meV per formula unit", "methods_and_checks": ["Each is a shorted, periodic stack at 0 K, relaxed in r²SCAN+rVV10 in VASP from one domain, with interfaces that the learned potential PET-MAD proposed. The other methods are single points on that structure. The electrodes are strained onto the film, by amounts and in cells that can differ between members. An alloy is one ordered arrangement. A stack with an electrode of pure Fe, Co or Ni has collinear spin, and any other has no spin, even if it's magnetic. These energies have no measured values to be checked against. Faces of nearly the same energy can have very different barriers, and the search can miss a lower one. Between HfO₂, Hf₀.₅Zr₀.₅O₂ and ZrO₂ on one electrode, beyond the usual shift between those films, 30% of the barriers differed by over 0.25 eV (14% of their mean), and the worst by 2.5 eV, which can reverse the change on switching. So such a difference may come from the face that was found, and not from the film or electrode."], "members": [{"member": "HfO₂", "note": "Its cell has 52 Å², with an electrode strained by up to 4%.", "r²SCAN+rVV10": 103.67, "PBEsol": 105.49, "LDA": 105.61, "RPBE": 94.96}, {"member": "Hf₀.₅Zr₀.₅O₂", "note": "Its cell has 53 Å², with an electrode strained by up to 3%.", "r²SCAN+rVV10": 79.64, "PBEsol": 79.64, "LDA": 76.67, "RPBE": 77.07}, {"member": "ZrO₂", "note": "Its cell has 53 Å², with an electrode strained by up to 3%.", "r²SCAN+rVV10": 53.96, "PBEsol": 55.1, "LDA": 49.22, "RPBE": 60.4}], "agreement": {"margin": 3.0, "all methods": {"on_each_member's_sign": {"agree": 3, "disagree": 0}, "on_each_pair's_order": {"agree": 3, "disagree": 0}}, "PBEsol against r²SCAN+rVV10": {"on_each_member's_sign": {"agree": 3, "disagree": 0}, "on_each_pair's_order": {"agree": 3, "disagree": 0}, "mean_difference": 0.987, "mean_absolute_difference_as_percent_of_the_mean_size": 1.2, "mean_absolute_difference_in_changes_between_members_as_percent_of_their_mean_size": 3.7}, "LDA against r²SCAN+rVV10": {"on_each_member's_sign": {"agree": 3, "disagree": 0}, "on_each_pair's_order": {"agree": 3, "disagree": 0}, "mean_difference": -1.92, "mean_absolute_difference_as_percent_of_the_mean_size": 4.1, "mean_absolute_difference_in_changes_between_members_as_percent_of_their_mean_size": 13.4}, "RPBE against r²SCAN+rVV10": {"on_each_member's_sign": {"agree": 3, "disagree": 0}, "on_each_pair's_order": {"agree": 3, "disagree": 0}, "mean_difference": -1.61, "mean_absolute_difference_as_percent_of_the_mean_size": 7.5, "mean_absolute_difference_in_changes_between_members_as_percent_of_their_mean_size": 30.5}}}]}